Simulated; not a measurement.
{"material": "P-4m2 Si₃Ge(210) [diamond structure (310)] on P6₃/mmc SrAgP(10-12)", "family": "junctions of semiconductors and insulators", "design": {"substrate": "SrAgP", "film": "Si3Ge", "fit": 1}, "method": "One abrupt interface between two stoichiometric slabs in vacuum, at 0 K, with the film strained to the substrate. Indices are on the axes of each space group's standard setting. Each crystal was relaxed beforehand in r²SCAN+rVV10 in VASP. The learned potential PET-MAD ranked its faces and endings, and with D3 chose the arrangement, and but for magnetic metals and some other magnets set the film's thinning and inner displacements and each slab's far face, which DFT holds as they are. r²SCAN+rVV10 in our DFT code (PAW, 480 eV, dipole correction) relaxed up to 6 Å on each side of the interface, and the same atoms of each slab alone, for up to three pairs of endings. The values are those of the pair with the highest work of separation less the cost of its two cuts, which is the potential's less what the bare slabs gain in DFT. Band edges are those of the unstrained bulk crystals in HSE06, plus any spin–orbit shift from r²SCAN in VASP, lined up by the atoms' potentials in each slab's middle, and followed to the interface along any field there.", "check_against_measurements": {"summary": "The valence offsets were compared with published measurements on 103 pairs, whatever face was measured, and the conduction offsets on 40, many of them derived from measured gaps. They were 0.91 and 0.93 eV off (root mean square). Half of the valence offsets were within 0.38 eV, but 19 missed by over 1 eV, and the worst by 3.9 eV. Sorted afterwards, those with a face that is said to be made neutral by a partly filled plane, or with a warning of a field, did no better than predicting no change, and those with a gap of over 6 eV were about 1.2 eV off. The work and the dipole are unchecked. About a fifth of the library was added after this comparison: most of its magnets, ordered alloys and semimetals, every crystal of over 24 atoms, and those with Pr, Nd or a noble gas.", "properties": {"valence offset": {"bar": "missed, with a mean error in a change of 0.92 eV, against a bar of 0.35 and 1.76 for predicting no change", "least_change_taken_as_resolved": "0.95 eV"}, "conduction offset": {"bar": "missed, with a mean error in a change of 0.70 eV, against a bar of 0.35 and 1.42 for predicting no change", "least_change_taken_as_resolved": "0.95 eV"}}}, "warnings": ["Under this face, Si₃Ge's ordered cell has planes with unlike shares of Si and Ge, where a random alloy's are alike. So its bare levels and the values belong to this ordering and ending, and needn't be the alloy's.", "Si₃Ge is a small ordered cell, which stands for a crystal whose mixed atoms are usually disordered. Its gap and band edges may differ from a random one's by a few tenths of an eV.", "Nothing tests how far the two crystals would react in time, or whether this interface could be grown. Other faces, endings or oxygen contents can give very different values."], "caution": "Some of these results are doubtful; see the notes after them.", "substrate": {"formula": "SrAgP", "space_group": "P6_3/mmc", "lattice_lengths_A": [4.394, 4.394, 8.251], "face": "(10-12)", "cells_in_the_ending": 1, "outer_planes_before_relaxing": "AgP, Sr₂ at 0.5 Å, AgP at 0.9 Å, AgP at 2.8 Å", "on_the_relaxed_bare_face": "each element's outermost atom lies at a depth of 0.0 Å for Ag, 0.1 Å for P and 0.2 Å for Sr", "hse06_gap_eV": 0.94, "r2scan_rvv10_gap_without_spin_orbit_coupling_eV": 0.6, "spin_orbit_coupling_included": true, "bare_ionisation_energy_eV": 3.3, "bare_electron_affinity_eV": 2.36}, "film": {"formula": "Si3Ge", "space_group": "P-4m2", "lattice_lengths_A": [3.868, 3.868, 5.496], "face": "(210)", "cells_in_the_ending": 1, "outer_planes_before_relaxing": "Si, SiGe at 0.9 Å, Si₂ at 1.7 Å, SiGe at 2.6 Å (the cut goes through a plane of Si₂, and leaves it partly filled, with Si)", "on_the_relaxed_bare_face": "each element's outermost atom lies at a depth of 0.0 Å for Si and 0.2 Å for Ge", "note": "The lattice lengths are the unstrained crystal's, and the bare levels the strained film's.", "hse06_gap_eV": 0.82, "r2scan_rvv10_gap_without_spin_orbit_coupling_eV": 0.47, "spin_orbit_coupling_included": true, "bare_ionisation_energy_eV": 5.2, "bare_electron_affinity_eV": 4.38}, "fit": "2 cells of Si₃Ge(210) on 2 of SrAgP(10-12), with [1-20] along [1-210], in 98.6 Å² and 212 atoms; the film is strained by +2.1% and +1.6% in the plane and −1.4% along its normal", "values": {"valence_offset_eV": -0.45, "conduction_offset_eV": -0.57, "work_of_separation_J_per_m2": 1.51, "shortest_distance_across_A": 2.24, "interface_dipole_eV": 1.45, "alignment": "staggered (type II), with the lower conduction edge in Si₃Ge and the higher valence edge in SrAgP"}, "standard_errors": {"valence_offset_eV": 0.2, "conduction_offset_eV": 0.2, "interface_dipole_eV": 0.2}, "definitions": {"valence_offset_eV": "The film's valence edge less the substrate's.", "conduction_offset_eV": "The film's conduction edge less the substrate's.", "work_of_separation_J_per_m2": "The energy to part the interface into two relaxed slabs, with the film still strained.", "shortest_distance_across_A": "The shortest distance between an atom of the substrate and one of the film.", "interface_dipole_eV": "How far joining raises the film's levels against the substrate's, from where a common vacuum level puts them.", "standard_errors": "Rough allowances for tied endings, a field in a slab, charge in r²SCAN's bands or a semimetal's gap on the k-mesh. They aren't statistical, and leave out the method's own error."}, "search": ["the learned potential PET-MAD, with D3's dispersion, relaxed 32 placings, and has a work of separation of 1.58 J/m² for this one", "SrAgP ends, before relaxing and in one cell of its face, in AgP, Sr₂ at 0.5 Å, AgP at 0.9 Å, AgP at 2.8 Å", "Si₃Ge ends, before relaxing and in one cell of its face, in Si, SiGe at 0.9 Å, Si₂ at 1.7 Å, SiGe at 2.6 Å (the cut goes through a plane of Si₂, and leaves it partly filled, with Si)", "Si₃Ge's indices are on its ordered cell's axes, and its (210) is the (310) face of its parent diamond structure", "the far face of Si₃Ge, away from the interface, is capped with hydrogen, which the count of atoms includes"], "other_endings": [], "bonding": "shortest distance across 2.24 Å (Si–P, the film's atom first); contacts within 1.17 times their covalent radii and 0.7 Å of both atoms' shortest: Si–P 3.0 per nm² at 2.24–2.35 Å, Si–Ag 3.0 per nm² at 2.52–2.76 Å, Ge–Ag 3.0 per nm² at 2.67–2.88 Å, Si–Sr 4.1 per nm² at 3.03–3.51 Å, Ge–Sr 3.0 per nm² at 3.23–3.54 Å", "structure": {"cell_A": [[8.788, 0.0, 0.0], [0.0, 11.225, 0.0], [0.0, 0.0, 60.48]], "symbols": "Ag P Sr Sr Ag P Ag P Sr Sr Ag P Ag P Sr Sr Ag P Ag P Sr Sr Ag P Ag P Sr Sr Ag P Ag P Sr Sr Ag P Ag P Sr Sr Ag P Ag P Sr Sr Ag P Ag P Sr Sr Ag P Ag P Sr Sr Ag P Ag P Sr Sr Ag P Ag P Sr Sr Ag P Ag P Sr Sr Ag P Ag P Sr Sr Ag P Ag P Sr Sr Ag P Ag P Sr Sr Ag P Si Ge Si Si Si Ge Si Si Si Ge Si Si Si Ge Si Si Si Ge Si Si Si Ge Si Si Si Ge Si Si Si Ge Si Si Si Ge Si Si Si Ge Si Si Si Ge Si Si Si Ge Si Si Si Ge Si Si H H H H H H Si Ge Si Si Si Ge Si Si Si Ge Si Si Si Ge Si Si Si Ge Si Si Si Ge Si Si Si Ge Si Si Si Ge Si Si Si Ge Si Si Si Ge Si Si Si Ge Si Si Si Ge Si Si Si Ge Si Si H H H H H H", "substrate_atoms": 96, "positions_from_the_learned_potential_A": [[2.2, 1.33, 7.93], [4.4, 6.69, 7.95], [2.2, 4.59, 8.1], [4.39, 9.91, 8.34], [2.2, 7.66, 8.58], [0.0, 1.97, 8.58], [4.4, 3.76, 10.45], [2.2, 9.41, 10.53], [4.39, 6.97, 11.0], [2.2, 1.39, 11.06], [0.0, 10.21, 11.51], [2.2, 4.55, 11.48], [2.2, 6.31, 13.33], [4.39, 0.7, 13.33], [2.2, 9.55, 13.8], [4.39, 3.94, 13.8], [2.2, 1.56, 14.26], [0.0, 7.17, 14.26], [4.39, 8.89, 16.13], [2.2, 3.28, 16.13], [4.39, 0.91, 16.6], [2.2, 6.52, 16.6], [0.0, 4.14, 17.06], [2.2, 9.75, 17.06], [2.2, 0.25, 18.93], [4.39, 5.86, 18.93], [2.2, 3.49, 19.39], [4.39, 9.1, 19.39], [2.2, 6.72, 19.86], [0.0, 1.11, 19.86], [4.39, 2.83, 21.72], [2.2, 8.44, 21.72], [4.39, 6.07, 22.19], [2.2, 0.45, 22.19], [0.0, 9.3, 22.66], [2.2, 3.69, 22.66], [2.18, 5.35, 24.6], [4.4, 11.02, 24.49], [2.18, 8.58, 25.05], [4.4, 3.06, 25.0], [2.22, 0.65, 25.33], [0.02, 6.32, 25.48], [4.3, 7.88, 27.41], [2.11, 2.52, 26.97], [0.03, 11.11, 27.56], [2.2, 5.49, 28.05], [1.66, 1.92, 29.3], [2.26, 9.06, 28.47], [6.59, 1.33, 7.93], [0.0, 6.69, 7.95], [6.59, 4.59, 8.1], [8.79, 9.91, 8.34], [6.59, 7.66, 8.58], [4.4, 1.97, 8.58], [0.0, 3.76, 10.45], [6.59, 9.41, 10.53], [8.79, 6.97, 11.0], [6.59, 1.39, 11.06], [4.4, 10.21, 11.51], [6.59, 4.55, 11.48], [6.59, 6.31, 13.33], [8.79, 0.7, 13.33], [6.59, 9.55, 13.8], [8.79, 3.94, 13.8], [6.59, 1.56, 14.26], [4.39, 7.17, 14.26], [8.79, 8.89, 16.13], [6.59, 3.28, 16.13], [8.79, 0.91, 16.6], [6.59, 6.52, 16.6], [4.39, 4.14, 17.06], [6.59, 9.75, 17.06], [6.59, 0.25, 18.93], [8.79, 5.86, 18.93], [6.59, 3.49, 19.39], [8.79, 9.1, 19.39], [6.59, 6.72, 19.86], [4.39, 1.11, 19.86], [8.79, 2.83, 21.72], [6.59, 8.44, 21.72], [8.79, 6.07, 22.19], [6.59, 0.45, 22.19], [4.39, 9.3, 22.66], [6.59, 3.69, 22.66], [6.59, 5.42, 24.52], [8.78, 11.07, 24.44], [6.6, 8.58, 24.9], [8.73, 3.08, 25.02], [6.57, 0.62, 25.48], [4.37, 6.28, 25.42], [0.13, 7.79, 27.72], [6.59, 2.56, 27.34], [4.38, 11.16, 27.77], [6.56, 5.59, 27.73], [4.2, 3.06, 28.28], [6.6, 9.07, 27.71], [0.57, 9.87, 51.5], [6.56, 1.61, 50.66], [2.04, 0.27, 50.62], [3.78, 10.2, 49.73], [8.2, 8.73, 49.8], [1.16, 1.71, 48.94], [5.59, 0.27, 48.94], [7.33, 10.13, 48.1], [2.92, 8.74, 48.09], [4.69, 1.72, 47.24], [0.29, 0.26, 47.23], [2.04, 10.13, 46.39], [6.44, 8.75, 46.39], [8.2, 1.72, 45.52], [3.78, 0.27, 45.54], [5.55, 10.14, 44.69], [1.18, 8.76, 44.68], [2.93, 1.72, 43.82], [7.29, 0.27, 43.83], [0.27, 10.14, 42.99], [4.69, 8.76, 42.98], [6.44, 1.72, 42.11], [2.02, 0.27, 42.12], [3.79, 10.14, 41.28], [8.21, 8.76, 41.27], [1.17, 1.72, 40.4], [5.53, 0.27, 40.42], [7.3, 10.14, 39.58], [2.94, 8.76, 39.56], [4.68, 1.72, 38.7], [0.26, 0.27, 38.71], [2.03, 10.14, 37.87], [6.45, 8.76, 37.86], [8.2, 1.72, 36.99], [3.78, 0.27, 37.0], [5.55, 10.14, 36.16], [1.18, 8.76, 36.15], [2.93, 1.72, 35.29], [7.29, 0.27, 35.3], [0.3, 10.18, 34.5], [4.66, 8.74, 34.39], [6.44, 1.72, 33.59], [2.04, 0.26, 33.55], [3.67, 10.01, 32.6], [8.28, 8.78, 32.83], [1.22, 1.88, 31.96], [5.52, 0.1, 32.02], [7.35, 10.12, 31.17], [2.93, 8.57, 30.68], [4.72, 1.64, 30.47], [8.44, 0.87, 30.4], [6.8, 8.27, 29.79], [1.44, 8.86, 52.16], [8.46, 10.41, 52.55], [5.49, 2.34, 51.46], [7.26, 0.7, 51.67], [2.59, 1.09, 51.74], [4.25, 9.38, 50.88], [0.57, 4.26, 51.5], [6.56, 7.22, 50.66], [2.04, 5.88, 50.62], [3.78, 4.59, 49.73], [8.2, 3.12, 49.8], [1.16, 7.32, 48.94], [5.59, 5.88, 48.94], [7.33, 4.51, 48.1], [2.92, 3.13, 48.09], [4.69, 7.33, 47.24], [0.29, 5.87, 47.23], [2.04, 4.51, 46.39], [6.44, 3.14, 46.39], [8.2, 7.33, 45.52], [3.78, 5.88, 45.54], [5.55, 4.53, 44.69], [1.18, 3.14, 44.68], [2.93, 7.33, 43.82], [7.29, 5.88, 43.83], [0.27, 4.53, 42.99], [4.69, 3.14, 42.98], [6.44, 7.33, 42.11], [2.02, 5.88, 42.12], [3.79, 4.53, 41.28], [8.21, 3.14, 41.27], [1.17, 7.33, 40.4], [5.53, 5.88, 40.42], [7.3, 4.53, 39.58], [2.94, 3.14, 39.56], [4.68, 7.33, 38.7], [0.26, 5.88, 38.71], [2.03, 4.53, 37.87], [6.45, 3.14, 37.86], [8.2, 7.33, 36.99], [3.78, 5.88, 37.0], [5.55, 4.53, 36.16], [1.18, 3.14, 36.15], [2.93, 7.33, 35.29], [7.29, 5.88, 35.3], [0.28, 4.57, 34.48], [4.68, 3.13, 34.47], [6.46, 7.31, 33.55], [1.99, 5.93, 33.54], [3.78, 4.55, 32.82], [8.2, 3.25, 32.74], [1.14, 7.35, 31.77], [5.53, 5.79, 31.9], [7.3, 4.52, 30.95], [3.09, 3.31, 30.97], [4.7, 7.06, 30.09], [8.51, 6.44, 30.03], [6.83, 2.48, 29.66], [1.44, 3.24, 52.16], [8.46, 4.8, 52.55], [5.49, 7.95, 51.46], [7.26, 6.31, 51.67], [2.59, 6.7, 51.74], [4.25, 3.77, 50.88]], "relaxed_positions_A": [[2.2, 1.33, 7.93], [4.4, 6.69, 7.95], [2.2, 4.59, 8.1], [4.39, 9.91, 8.34], [2.2, 7.66, 8.58], [0.0, 1.97, 8.58], [4.4, 3.76, 10.45], [2.2, 9.41, 10.53], [4.39, 6.97, 11.0], [2.2, 1.39, 11.06], [0.0, 10.21, 11.51], [2.2, 4.55, 11.48], [2.2, 6.31, 13.33], [4.39, 0.7, 13.33], [2.2, 9.55, 13.8], [4.39, 3.94, 13.8], [2.2, 1.56, 14.26], [0.0, 7.17, 14.26], [4.39, 8.89, 16.13], [2.2, 3.28, 16.13], [4.39, 0.91, 16.6], [2.2, 6.52, 16.6], [0.0, 4.14, 17.06], [2.2, 9.75, 17.06], [2.2, 0.25, 18.93], [4.39, 5.86, 18.93], [2.2, 3.49, 19.39], [4.39, 9.1, 19.39], [2.2, 6.72, 19.86], [0.0, 1.11, 19.86], [4.39, 2.83, 21.72], [2.2, 8.44, 21.72], [4.39, 6.07, 22.19], [2.2, 0.45, 22.19], [0.0, 9.3, 22.66], [2.2, 3.69, 22.66], [2.18, 5.36, 24.59], [4.4, 11.03, 24.51], [2.19, 8.58, 25.03], [4.39, 3.05, 24.99], [2.23, 0.63, 25.36], [0.02, 6.31, 25.48], [4.29, 7.88, 27.38], [2.09, 2.52, 27.01], [0.06, 11.12, 27.58], [2.2, 5.5, 28.01], [1.56, 2.15, 29.37], [2.28, 9.04, 28.49], [6.59, 1.33, 7.93], [0.0, 6.69, 7.95], [6.59, 4.59, 8.1], [8.79, 9.91, 8.34], [6.59, 7.66, 8.58], [4.4, 1.97, 8.58], [0.0, 3.76, 10.45], [6.59, 9.41, 10.53], [8.79, 6.97, 11.0], [6.59, 1.39, 11.06], [4.4, 10.21, 11.51], [6.59, 4.55, 11.48], [6.59, 6.31, 13.33], [8.79, 0.7, 13.33], [6.59, 9.55, 13.8], [8.79, 3.94, 13.8], [6.59, 1.56, 14.26], [4.39, 7.17, 14.26], [8.79, 8.89, 16.13], [6.59, 3.28, 16.13], [8.79, 0.91, 16.6], [6.59, 6.52, 16.6], [4.39, 4.14, 17.06], [6.59, 9.75, 17.06], [6.59, 0.25, 18.93], [8.79, 5.86, 18.93], [6.59, 3.49, 19.39], [8.79, 9.1, 19.39], [6.59, 6.72, 19.86], [4.39, 1.11, 19.86], [8.79, 2.83, 21.72], [6.59, 8.44, 21.72], [8.79, 6.07, 22.19], [6.59, 0.45, 22.19], [4.39, 9.3, 22.66], [6.59, 3.69, 22.66], [6.6, 5.41, 24.52], [8.78, 11.07, 24.46], [6.61, 8.58, 24.91], [8.75, 3.07, 25.0], [6.57, 0.61, 25.5], [4.38, 6.26, 25.42], [0.16, 7.82, 27.68], [6.59, 2.55, 27.33], [4.38, 11.12, 27.8], [6.57, 5.59, 27.71], [4.21, 3.0, 28.25], [6.62, 9.06, 27.75], [0.57, 9.85, 51.52], [6.56, 1.59, 50.68], [2.04, 0.24, 50.65], [3.78, 10.18, 49.75], [8.2, 8.71, 49.82], [1.15, 1.69, 48.96], [5.59, 0.24, 48.96], [7.33, 10.1, 48.12], [2.92, 8.72, 48.11], [4.69, 1.69, 47.26], [0.29, 0.24, 47.25], [2.04, 10.1, 46.41], [6.44, 8.73, 46.41], [8.2, 1.69, 45.54], [3.78, 0.25, 45.56], [5.54, 10.11, 44.72], [1.18, 8.73, 44.7], [2.92, 1.69, 43.84], [7.29, 0.25, 43.85], [0.27, 10.11, 43.01], [4.69, 8.73, 43.0], [6.44, 1.69, 42.13], [2.02, 0.25, 42.14], [3.79, 10.11, 41.3], [8.21, 8.73, 41.29], [1.17, 1.69, 40.43], [5.53, 0.25, 40.44], [7.3, 10.11, 39.6], [2.94, 8.73, 39.59], [4.68, 1.69, 38.72], [0.26, 0.25, 38.73], [2.03, 10.11, 37.89], [6.45, 8.73, 37.88], [8.2, 1.69, 37.01], [3.78, 0.25, 37.03], [5.54, 10.11, 36.18], [1.18, 8.73, 36.17], [2.92, 1.69, 35.31], [7.29, 0.25, 35.32], [0.3, 10.16, 34.52], [4.66, 8.7, 34.41], [6.44, 1.7, 33.6], [2.06, 0.22, 33.58], [3.67, 9.96, 32.61], [8.29, 8.75, 32.85], [1.21, 1.82, 32.0], [5.51, 0.06, 32.06], [7.34, 10.1, 31.19], [2.93, 8.53, 30.69], [4.78, 1.63, 30.49], [8.44, 0.84, 30.43], [6.75, 8.23, 29.82], [1.44, 8.83, 52.19], [8.46, 10.39, 52.57], [5.49, 2.32, 51.48], [7.26, 0.68, 51.69], [2.59, 1.06, 51.76], [4.25, 9.36, 50.9], [0.57, 4.24, 51.52], [6.56, 7.2, 50.68], [2.04, 5.86, 50.65], [3.78, 4.57, 49.75], [8.2, 3.1, 49.82], [1.15, 7.3, 48.96], [5.59, 5.86, 48.96], [7.33, 4.49, 48.12], [2.92, 3.1, 48.11], [4.69, 7.31, 47.26], [0.29, 5.85, 47.25], [2.04, 4.49, 46.41], [6.44, 3.12, 46.41], [8.2, 7.31, 45.54], [3.78, 5.86, 45.56], [5.54, 4.5, 44.72], [1.18, 3.12, 44.7], [2.92, 7.31, 43.84], [7.29, 5.86, 43.85], [0.27, 4.5, 43.01], [4.69, 3.12, 43.0], [6.44, 7.31, 42.13], [2.02, 5.86, 42.14], [3.79, 4.5, 41.3], [8.21, 3.12, 41.29], [1.17, 7.31, 40.43], [5.53, 5.86, 40.44], [7.3, 4.5, 39.6], [2.94, 3.12, 39.59], [4.68, 7.31, 38.72], [0.26, 5.86, 38.73], [2.03, 4.5, 37.89], [6.45, 3.12, 37.88], [8.2, 7.31, 37.01], [3.78, 5.86, 37.03], [5.54, 4.5, 36.18], [1.18, 3.12, 36.17], [2.92, 7.31, 35.31], [7.29, 5.86, 35.32], [0.28, 4.55, 34.49], [4.67, 3.1, 34.48], [6.47, 7.29, 33.56], [1.99, 5.91, 33.56], [3.78, 4.54, 32.84], [8.19, 3.21, 32.76], [1.13, 7.33, 31.79], [5.54, 5.77, 31.92], [7.34, 4.53, 30.97], [3.1, 3.23, 31.04], [4.66, 6.98, 30.09], [8.5, 6.45, 30.04], [6.86, 2.5, 29.65], [1.44, 3.22, 52.19], [8.46, 4.78, 52.57], [5.49, 7.93, 51.48], [7.26, 6.29, 51.69], [2.59, 6.68, 51.76], [4.25, 3.75, 50.9]], "largest_force_eV_per_A": 0.029}, "notes_on_the_results": {"warnings": ["Si₃Ge's bare levels, and so the dipole, are those of its partly filled plane, and may be far from a real surface's. So may the line-up, where the crystals hardly bond.", "In r²SCAN's narrower gaps the two crystals' bands overlap, so charge that passes between them may make the offsets too small.", "The joined cell has rearranged, moving an atom of Ag in SrAgP by 2.2 Å, and another search could end elsewhere.", "The crystals have begun to react or mix, and the values include that. These atoms have lost at least half of their shortest bonds to their own crystal, and are bonded to the other: 1 Ag of SrAgP (from P to Si).", "Alone, the slab of Si₃Ge has rearranged, moving an atom of Si by 1.2 Å, much as in the joined cell. Its bare levels are that slab's, and the work is measured against it."]}, "run_times": ["structure search with the learned potential PET-MAD and D3 (212 atoms): 594 s on 16 vCPUs (AMD EPYC).", "r²SCAN+rVV10 potentials and edges of a bulk crystal in our DFT code, 2 runs (4 to 6 atoms): 4 s each on 16 vCPUs (AMD EPYC).", "HSE06 band edges of a bulk crystal in our DFT code, 2 runs (4 to 6 atoms): 7 to 20 s each on 16 vCPUs (AMD EPYC, Intel Xeon).", "r²SCAN+rVV10 relaxation of a slab in our DFT code, 3 runs (96 to 212 atoms): 171 to 418 s each on 16 vCPUs (AMD EPYC, Intel Xeon).", "r²SCAN+rVV10 single point of a slab in our DFT code, 3 runs (96 to 212 atoms): 43 to 454 s each on 16 vCPUs (AMD EPYC)."]}